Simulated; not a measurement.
{"material": "amorphous Si₅₈Sr₄₂ oxide", "family": "silicate, aluminate and oxynitride glasses", "design": {"Al": 0, "Mg": 0, "Sr": 42, "La": 0, "Y": 0, "Sc": 0, "Ta": 0, "Ti": 0, "nitrogen": 0}, "nominal_atomic_percent": {"Si": 22.48, "Sr": 16.28, "O": 61.24}, "method": "One small cell of this glass, which a learned potential quenched from the melt. r²SCAN in the DFT code relaxed the atoms without spin, in a cell whose volume the potential had set, and HSE06 was run on the result. A gap lies between a cell's highest filled and lowest empty levels at Γ, so tail and defect states count. The formation energy is from the elements' crystals and O₂ and N₂ molecules, with no correction. The quench is many orders of magnitude faster than any real melt's, and the glass has no hydrogen or pores, so a deposited film may be denser or lighter. This composition may crystallise or unmix when it is really melted.", "check_against_measurements": "None of these values has been checked against measurements.", "atoms_in_the_cell": {"O": 49, "Si": 18, "Sr": 13}, "shows_crystalline_order": false, "formation_energy_ev_per_atom": -3.116, "r2scan_gap_ev": 4.202, "hse06_gap_ev": 5.271, "relaxation": {"converged": true, "steps": 6, "energy_change_ev": -0.094, "largest_force_left_ev_per_angstrom": 0.05}, "structure_from_the_learned_potential": {"cubic_cell_side_angstrom": 10.67, "positions_angstrom": {"O": [[10.179, 10.527, 9.155], [1.489, 2.557, 8.618], [7.616, 0.461, 3.277], [9.366, 5.874, 7.035], [7.122, 5.694, 3.933], [7.474, 4.312, 7.798], [0.892, 8.339, 9.724], [5.643, 1.401, 4.538], [2.03, 6.135, 0.149], [2.012, 2.734, 2.508], [9.892, 3.946, 8.801], [2.552, 9.519, 4.641], [9.109, 4.822, 2.301], [9.126, 8.167, 8.774], [3.889, 2.322, 10.596], [6.138, 6.138, 6.396], [7.37, 10.304, 0.331], [0.463, 9.061, 7.139], [3.49, 8.026, 9.776], [0.212, 6.3, 4.974], [4.889, 4.371, 8.094], [10.087, 1.717, 7.302], [0.469, 3.984, 6.506], [7.102, 8.159, 5.093], [2.85, 10.438, 8.754], [3.692, 3.226, 4.493], [0.383, 1.477, 4.316], [2.086, 6.423, 8.165], [4.298, 8.725, 7.277], [9.087, 4.238, 4.932], [7.393, 3.078, 3.315], [5.388, 8.796, 1.419], [6.278, 3.344, 0.234], [0.057, 9.055, 3.498], [2.274, 8.216, 2.383], [6.906, 7.862, 10.065], [10.469, 1.632, 1.598], [1.74, 0.154, 2.418], [8.35, 10.513, 7.074], [2.449, 5.301, 3.266], [5.974, 3.534, 5.851], [9.249, 7.755, 0.83], [5.332, 9.806, 9.468], [4.851, 7.107, 4.226], [8.514, 5.853, 9.688], [8.147, 1.674, 9.092], [4.164, 1.702, 6.688], [5.44, 1.62, 2.032], [4.278, 3.983, 1.984]], "Si": [[6.565, 1.655, 3.187], [3.915, 9.254, 8.754], [10.2, 5.126, 5.791], [4.774, 2.479, 5.451], [6.225, 9.237, 0.135], [0.213, 3.057, 7.83], [4.98, 2.838, 1.002], [6.041, 4.637, 7.06], [9.06, 0.724, 8.232], [3.05, 3.846, 3.114], [8.789, 5.054, 8.324], [0.9, 1.554, 2.807], [8.186, 4.532, 3.552], [6.29, 6.77, 4.849], [2.07, 7.184, 9.58], [10.565, 8.993, 8.627], [1.649, 9.381, 3.282], [8.497, 7.44, 10.151]], "Sr": [[0.418, 6.487, 2.236], [2.054, 0.416, 6.522], [2.718, 7.215, 5.828], [9.229, 10.077, 1.719], [3.98, 6.746, 1.752], [1.849, 0.962, 10.521], [5.699, 1.853, 8.83], [6.731, 8.642, 7.526], [2.945, 4.324, 9.314], [5.119, 9.554, 3.718], [8.878, 1.61, 5.15], [9.574, 8.355, 5.448], [8.659, 3.171, 0.442]]}}, "structure_relaxed_by_dft": {"cubic_cell_side_angstrom": 10.67, "positions_angstrom": {"O": [[10.189, 10.536, 9.139], [1.479, 2.598, 8.635], [7.666, 0.479, 3.275], [9.369, 5.869, 7.021], [7.102, 5.702, 3.92], [7.467, 4.294, 7.796], [0.892, 8.355, 9.724], [5.662, 1.375, 4.548], [2.036, 6.15, 0.164], [1.993, 2.737, 2.527], [9.883, 3.956, 8.806], [2.526, 9.555, 4.654], [9.088, 4.823, 2.293], [9.128, 8.194, 8.751], [3.902, 2.284, 10.619], [6.11, 6.114, 6.391], [7.358, 10.333, 0.336], [0.476, 9.053, 7.128], [3.473, 8.044, 9.768], [0.205, 6.295, 4.954], [4.894, 4.361, 8.105], [10.087, 1.741, 7.307], [0.463, 3.994, 6.502], [7.136, 8.123, 5.127], [2.843, 10.449, 8.734], [3.702, 3.195, 4.493], [0.4, 1.43, 4.319], [2.075, 6.422, 8.187], [4.287, 8.728, 7.275], [9.08, 4.248, 4.915], [7.394, 3.074, 3.322], [5.363, 8.8, 1.393], [6.275, 3.353, 0.252], [0.071, 9.012, 3.469], [2.344, 8.219, 2.413], [6.913, 7.89, 10.058], [10.46, 1.635, 1.603], [1.731, 0.14, 2.402], [8.346, 10.537, 7.074], [2.462, 5.291, 3.288], [5.969, 3.519, 5.86], [9.267, 7.742, 0.797], [5.329, 9.82, 9.454], [4.85, 7.137, 4.236], [8.496, 5.882, 9.65], [8.166, 1.67, 9.126], [4.184, 1.673, 6.686], [5.477, 1.604, 2.032], [4.263, 3.966, 1.979]], "Si": [[6.583, 1.641, 3.207], [3.905, 9.262, 8.749], [10.195, 5.129, 5.772], [4.785, 2.453, 5.453], [6.223, 9.265, 0.128], [0.209, 3.076, 7.836], [4.987, 2.825, 1.019], [6.033, 4.621, 7.063], [9.068, 0.736, 8.236], [3.048, 3.835, 3.128], [8.782, 5.057, 8.306], [0.892, 1.546, 2.804], [8.166, 4.539, 3.539], [6.284, 6.774, 4.856], [2.064, 7.194, 9.595], [10.577, 9.001, 8.615], [1.657, 9.372, 3.28], [8.499, 7.463, 10.126]], "Sr": [[0.437, 6.49, 2.231], [2.032, 0.451, 6.511], [2.712, 7.21, 5.871], [9.232, 10.057, 1.683], [4.013, 6.709, 1.758], [1.869, 0.916, 10.531], [5.702, 1.842, 8.87], [6.716, 8.635, 7.532], [2.952, 4.35, 9.338], [4.984, 9.549, 3.657], [8.895, 1.656, 5.144], [9.591, 8.378, 5.439], [8.655, 3.126, 0.474]]}}, "run_times": ["a learned potential's quench at 7 K/ps in LAMMPS, 4 melts to a run, 4 runs (400 atoms): 2,784 to 5,214 s each on 4 vCPUs (AMD EPYC).", "a learned potential's quench of 6 small cells in LAMMPS (80 atoms): 303 s on 4 vCPUs (AMD EPYC).", "r²SCAN relaxation, 6 runs (80 atoms): 40 to 64 s each on 16 vCPUs (Intel Xeon).", "r²SCAN single point, 6 runs (80 atoms): 7 to 14 s each on 16 vCPUs (Intel Xeon).", "HSE06 single point, 6 runs (80 atoms): 21 to 28 s each on 16 vCPUs (Intel Xeon)."]}